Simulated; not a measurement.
{"material": "C2/m TaTe₂(20-1) on Pnma LaInO₃(110)", "family": "metals on semiconductors and insulators", "design": {"substrate": "LaInO3", "film": "TaTe2", "fit": 1}, "method": "One abrupt interface between two stoichiometric slabs in vacuum, at 0 K, with the film strained to the substrate. Indices are on the axes of each space group's standard setting. Each crystal was relaxed beforehand in r²SCAN+rVV10 in VASP. The learned potential PET-MAD ranked its faces and endings, and with D3 chose the arrangement, and but for magnetic metals and some other magnets set the film's thinning and inner displacements and each slab's far face, which DFT holds as they are. r²SCAN+rVV10 in our DFT code (PAW, 480 eV, dipole correction) relaxed up to 6 Å on each side of the interface, and the same atoms of each slab alone, for up to three pairs of endings. The values are those of the pair with the highest work of separation less the cost of its two cuts, which is the potential's less what the bare slabs gain in DFT. Band edges are those of the unstrained bulk crystals in HSE06, plus any spin–orbit shift from r²SCAN in VASP, lined up by the atoms' potentials in each slab's middle, and followed to the interface along any field there.", "check_against_measurements": {"summary": "The barriers were compared with published measurements on 249 pairs, whatever face was measured and with a pair's two barriers related by its measured gap, and were 0.45 eV off for electrons and 0.53 for holes (root mean square), with the largest misses on wide gaps. Their differences between two substrates under one metal beat predicting none, though for electrons only narrowly without the gaps of over 5 eV, but those between two metals on one substrate didn't: they were 0.44 eV off against 0.38, though 70% of those measured at 0.2 eV or more had the right sign. The works were compared with those of 62 pairs, mostly from liquid drops on ceramics or glass and then raised by 28% (the median by which the solid metals' calculated surface energies exceed their liquids' measured surface tensions), and were 0.76 J/m² too high on average, most of all on nitrides, SiC and diamond, and their differences were worse than predicting none (1.04 against 0.54 J/m²). The dipole is unchecked. Where two metals' barriers were calculated to differ by 0.65 eV or more, the measured difference was typically a third of that, so a ranking of metals is the calculation's, and may not hold in real contacts. The 25 electron barriers that were calculated at 0.6 eV or less, with 1.5 eV or more for holes, were 0.5 eV too low on average. About a fifth of the library was added after this comparison: most of its magnets, ordered alloys and semimetals, every crystal of over 24 atoms, and those with Pr, Nd or a noble gas. Eleven electron barriers with those metals, seven of them Cr's, were then 0.77 eV off, or 0.43 without Cr on BN, which was 2.2 eV too low. Three more were stopped unfinished.", "properties": {"electron barrier": {"bar": "missed, with an error in a change of substrate of 0.63 eV, against a bar of 0.40 and 1.31 for predicting no change", "least_change_taken_as_resolved": "0.65 eV"}, "hole barrier": {"bar": "missed, with an error in a change of substrate of 0.80 eV, against a bar of 0.40 and 1.71 for predicting no change", "least_change_taken_as_resolved": "0.8 eV"}}, "failed": {"a barrier's change between two metals on one substrate": "an error of 0.44 eV, against a bar of 0.40 and 0.38 for predicting no change", "work of separation": "an error in a change of 1.04 J/m², against a bar of 0.45 and 0.54 for predicting no change"}}, "known_limit": "Against measurements of liquid metals on crystals with a gap, this method's works of separation did worse than predicting no change. They are those of ideal, clean faces, and can be many times the measured ones, above all on diamond, SiC and nitrides.", "warnings": ["Nothing tests how far the two crystals would react in time, or whether this interface could be grown. Other faces, endings or oxygen contents can give very different values."], "caution": "Some of these results are doubtful; see the notes after them.", "substrate": {"formula": "LaInO3", "space_group": "Pnma", "lattice_lengths_A": [5.941, 8.227, 5.723], "face": "(110)", "cells_in_the_ending": 1, "outer_planes_before_relaxing": "O₂, LaO at 0.6 Å, In₂ at 1.4 Å, LaO at 2.2 Å (the cut goes through a plane of LaO₃, and leaves it partly filled, with O₂)", "on_the_relaxed_bare_face": "each element's outermost atom lies at a depth of 0.0 Å for O, 0.4 Å for La and 1.3 Å for In", "hse06_gap_eV": 4.35, "r2scan_rvv10_gap_without_spin_orbit_coupling_eV": 3.51, "spin_orbit_coupling_included": true, "bare_ionisation_energy_eV": 6.92, "bare_electron_affinity_eV": 2.57}, "film": {"formula": "TaTe2", "space_group": "C2/m", "lattice_lengths_A": [14.91, 3.671, 9.456], "face": "(20-1)", "cells_in_the_ending": 1, "outer_planes_before_relaxing": "Te₂, Te at 0.6 Å, Ta₃ at 2.0 Å", "on_the_relaxed_bare_face": "each element's outermost atom lies at a depth of 0.0 Å for Te and 2.0 Å for Ta", "note": "The lattice lengths are the unstrained crystal's, and the bare levels the strained film's.", "bare_work_function_eV": 4.86}, "fit": "3 cells of TaTe₂(20-1) on 2 of LaInO₃(110), with [010] along [001], in 116.2 Å² and 214 atoms; the film is strained by +4.9% and +3.9% in the plane and −3.4% along its normal", "values": {"electron_barrier_eV": 1.68, "hole_barrier_eV": 2.67, "work_of_separation_J_per_m2": 0.44, "shortest_distance_across_A": 2.08, "interface_dipole_eV": 0.62}, "standard_errors": {}, "definitions": {"electron_barrier_eV": "The substrate's conduction edge less the Fermi level.", "hole_barrier_eV": "The Fermi level less the substrate's valence edge.", "work_of_separation_J_per_m2": "The energy to part the interface into two relaxed slabs, with the film still strained.", "shortest_distance_across_A": "The shortest distance between an atom of the substrate and one of the film.", "interface_dipole_eV": "How far joining raises the film's levels against the substrate's, from where a common vacuum level puts them."}, "search": ["the learned potential PET-MAD, with D3's dispersion, relaxed 32 placings of 2 pairs of endings, and has a work of separation of 0.50 J/m² for this one", "LaInO₃ ends, before relaxing and in one cell of its face, in O₂, LaO at 0.6 Å, In₂ at 1.4 Å, LaO at 2.2 Å (the cut goes through a plane of LaO₃, and leaves it partly filled, with O₂)", "TaTe₂ ends, before relaxing and in one cell of its face, in Te₂, Te at 0.6 Å, Ta₃ at 2.0 Å"], "other_endings": ["in the same DFT with LaInO₃ ending in La, O₂ at 0.4 Å, O at 0.8 Å, In₂ at 1.5 Å (the cut goes through a plane of LaO₄, and leaves it partly filled, with O₂), which ranks 0.05 J/m² behind: electron barrier 2.89 eV, hole barrier 1.46 eV, dipole +0.40 eV and work of separation 0.37 J/m², with a bare ionisation energy of 5.93 eV for LaInO₃ and Te–O nearest across (its joined cell's furthest atom, of La, moved 0.54 Å)"], "bonding": "shortest distance across 2.08 Å (Te–O, the film's atom first); contacts within 1.17 times their covalent radii and 0.7 Å of both atoms' shortest: Te–O 0.9 per nm² at 2.08 Å, Te–La 3.4 per nm² at 3.20–3.85 Å", "structure": {"cell_A": [[-11.447, 0.0, 0.0], [-5.723, -10.147, 0.0], [0.0, 0.0, 44.8]], "symbols": "O O La O In In O La O O O O La O In In O La O O O O La O In In O La O O O O La O In In O La O O O O La O In In O La O O O O La O In In O La O O O O La O In In O La O O O O La O In In O La O O O O La O In In O La O O O O La O In In O La O O O O La O In In O La O O O O La O In In O La O O O O La O In In O La O O O O La O In In O La O O O O La O In In O La O O O O La O In In O La O O Te Te Te Ta Ta Ta Te Te Te Te Te Te Ta Ta Ta Te Te Te Te Te Te Ta Ta Ta Te Te Te Te Te Te Ta Ta Ta Te Te Te Te Te Te Ta Ta Ta Te Te Te Te Te Te Ta Ta Ta Te Te Te", "substrate_atoms": 160, "positions_from_the_learned_potential_A": [[-10.78, -4.38, 6.66], [-7.78, -2.56, 7.15], [-8.64, -4.68, 7.08], [-7.36, -6.84, 7.26], [-8.71, -8.02, 8.14], [-11.61, -3.07, 7.93], [-10.09, -9.43, 8.46], [-8.6, -1.24, 8.92], [-9.47, -6.21, 8.96], [-6.93, -4.46, 9.22], [-9.78, -3.28, 9.23], [-6.26, -1.49, 9.34], [-6.01, -6.59, 9.27], [-7.41, -8.79, 9.65], [-11.36, -9.82, 10.27], [-8.68, -4.78, 10.4], [-9.67, -0.76, 11.04], [-11.37, -2.89, 11.29], [-10.77, -7.99, 11.24], [-7.5, -6.26, 11.49], [-10.35, -5.03, 11.68], [-7.96, -3.26, 11.76], [-8.47, -8.42, 11.82], [-6.82, -0.35, 12.05], [-8.59, -1.45, 12.74], [-11.45, -6.53, 12.74], [-10.33, -2.55, 13.41], [-8.67, -4.67, 13.69], [-9.24, -9.77, 13.73], [-6.84, -7.98, 13.9], [-9.71, -6.81, 13.99], [-6.38, -5.02, 14.16], [-5.81, -10.12, 14.2], [-7.46, -2.1, 14.48], [-11.45, -3.19, 15.15], [-8.59, -8.27, 15.15], [-9.71, -4.28, 15.82], [-11.36, -6.41, 16.1], [-10.79, -1.37, 16.13], [-7.46, -9.72, 16.31], [-10.33, -8.55, 16.4], [-7.93, -6.76, 16.57], [-8.5, -1.71, 16.61], [-6.84, -3.84, 16.89], [-8.59, -4.93, 17.56], [-11.45, -10.0, 17.56], [-10.33, -6.02, 18.22], [-8.67, -8.15, 18.5], [-9.24, -3.11, 18.54], [-6.84, -1.31, 18.72], [-9.71, -0.15, 18.8], [-6.38, -8.5, 18.98], [-5.81, -3.45, 19.02], [-7.46, -5.58, 19.3], [-11.45, -6.67, 19.97], [-8.59, -1.6, 19.97], [-9.67, -7.75, 20.66], [-11.31, -9.84, 20.91], [-10.78, -4.86, 20.91], [-7.51, -3.09, 21.08], [-10.36, -1.85, 21.18], [-7.9, -0.11, 21.43], [-8.49, -5.26, 21.44], [-6.8, -7.34, 21.71], [-8.5, -8.45, 22.46], [-11.49, -3.36, 22.27], [-10.29, -9.46, 23.09], [-8.84, -1.47, 23.36], [-9.16, -6.64, 23.39], [-6.95, -4.84, 23.57], [-9.71, -3.64, 23.46], [-6.6, -1.95, 23.87], [-5.74, -6.9, 23.88], [-7.21, -8.84, 24.23], [-5.79, -0.12, 24.64], [-8.74, -5.04, 24.77], [-10.13, -1.32, 25.34], [-11.56, -3.33, 25.49], [-10.64, -5.45, 25.51], [-7.81, -3.95, 26.31], [-5.06, -4.38, 6.66], [-2.06, -2.56, 7.15], [-2.91, -4.68, 7.08], [-13.08, -6.84, 7.26], [-14.43, -8.02, 8.14], [-5.89, -3.07, 7.93], [-15.81, -9.43, 8.46], [-2.88, -1.24, 8.92], [-3.74, -6.21, 8.96], [-12.66, -4.46, 9.22], [-4.06, -3.28, 9.23], [-11.98, -1.49, 9.34], [-11.73, -6.59, 9.27], [-13.14, -8.79, 9.65], [-5.63, -9.82, 10.27], [-2.96, -4.78, 10.4], [-3.95, -0.76, 11.04], [-5.65, -2.89, 11.29], [-5.04, -7.99, 11.24], [-13.22, -6.26, 11.49], [-4.62, -5.03, 11.68], [-2.23, -3.26, 11.76], [-14.2, -8.42, 11.82], [-1.1, -0.35, 12.05], [-2.86, -1.45, 12.74], [-5.72, -6.53, 12.74], [-4.6, -2.55, 13.41], [-2.95, -4.67, 13.69], [-14.96, -9.77, 13.73], [-12.57, -7.98, 13.9], [-3.98, -6.81, 13.99], [-12.1, -5.02, 14.16], [-11.54, -10.12, 14.2], [-1.74, -2.1, 14.48], [-5.72, -3.19, 15.15], [-14.31, -8.27, 15.15], [-3.98, -4.28, 15.82], [-5.63, -6.41, 16.1], [-5.07, -1.37, 16.13], [-13.19, -9.72, 16.31], [-16.05, -8.55, 16.4], [-13.65, -6.76, 16.57], [-2.77, -1.71, 16.61], [-12.57, -3.84, 16.89], [-2.86, -4.93, 17.56], [-5.72, -10.0, 17.56], [-4.6, -6.02, 18.22], [-14.4, -8.15, 18.5], [-3.52, -3.11, 18.54], [-1.12, -1.31, 18.72], [-3.98, -0.15, 18.8], [-12.1, -8.5, 18.98], [-11.54, -3.45, 19.02], [-13.19, -5.58, 19.3], [-5.72, -6.67, 19.97], [-2.86, -1.6, 19.97], [-15.39, -7.75, 20.66], [-5.63, -9.84, 20.92], [-5.13, -4.86, 20.94], [-1.76, -3.09, 21.04], [-4.66, -1.87, 21.2], [-2.21, -0.1, 21.42], [-14.26, -5.23, 21.4], [-12.5, -7.36, 21.7], [-14.21, -8.45, 22.42], [-5.84, -3.33, 22.34], [-16.0, -9.44, 23.09], [-3.04, -1.61, 23.39], [-14.85, -6.65, 23.36], [-12.61, -4.86, 23.41], [-4.07, -3.72, 23.39], [-12.19, -1.8, 23.6], [-11.48, -6.93, 23.88], [-12.96, -8.94, 24.2], [-0.09, -0.05, 24.67], [-2.97, -5.08, 24.69], [-4.3, -1.31, 25.3], [-5.52, -3.37, 25.67], [-4.83, -5.51, 25.54], [-2.36, -3.41, 25.64], [-15.24, -8.35, 38.14], [-5.7, -5.14, 38.11], [-3.8, -1.65, 37.66], [-5.7, -9.12, 36.3], [-3.79, -6.16, 36.27], [-5.71, -3.22, 36.22], [-5.7, -0.55, 34.88], [-5.7, -7.18, 34.44], [-3.8, -4.0, 34.38], [-3.88, -1.6, 31.49], [-15.36, -8.55, 31.48], [-5.77, -5.18, 30.97], [-5.85, -2.48, 29.68], [-13.32, -9.26, 29.73], [-15.0, -6.61, 29.66], [-3.75, -3.95, 28.46], [-5.79, -0.43, 27.92], [-5.68, -7.5, 27.89], [-11.42, -8.35, 38.14], [-13.33, -5.14, 38.11], [-11.43, -1.65, 37.66], [-13.33, -9.12, 36.3], [-11.42, -6.16, 36.27], [-1.89, -3.22, 36.22], [-1.89, -0.55, 34.88], [-13.33, -7.18, 34.44], [-11.43, -4.0, 34.38], [-11.4, -1.59, 31.66], [-11.3, -8.61, 31.52], [-13.31, -5.0, 31.18], [-1.86, -2.28, 29.78], [-9.23, -9.61, 29.6], [-11.53, -6.68, 29.67], [-11.43, -4.01, 28.58], [-1.9, -0.63, 27.62], [-13.3, -7.32, 27.63], [-7.61, -8.35, 38.14], [-9.52, -5.14, 38.11], [-7.61, -1.65, 37.66], [-9.51, -9.12, 36.3], [-7.61, -6.16, 36.27], [-9.52, -3.22, 36.22], [-9.52, -0.55, 34.88], [-9.51, -7.18, 34.44], [-7.61, -4.0, 34.38], [-7.58, -1.49, 31.59], [-7.64, -8.57, 31.64], [-9.49, -5.18, 31.14], [-9.46, -2.4, 29.82], [-6.09, -9.73, 29.7], [-7.75, -6.84, 29.58], [-7.74, -4.16, 28.41], [-9.56, -0.43, 28.06], [-9.63, -7.5, 27.72]], "relaxed_positions_A": [[-10.78, -4.38, 6.66], [-7.78, -2.56, 7.15], [-8.64, -4.68, 7.08], [-7.36, -6.84, 7.26], [-8.71, -8.02, 8.14], [-11.61, -3.07, 7.93], [-10.09, -9.43, 8.46], [-8.6, -1.24, 8.92], [-9.47, -6.21, 8.96], [-6.93, -4.46, 9.22], [-9.78, -3.28, 9.23], [-6.26, -1.49, 9.34], [-6.01, -6.59, 9.27], [-7.41, -8.79, 9.65], [-11.36, -9.82, 10.27], [-8.68, -4.78, 10.4], [-9.67, -0.76, 11.04], [-11.37, -2.89, 11.29], [-10.77, -7.99, 11.24], [-7.5, -6.26, 11.49], [-10.35, -5.03, 11.68], [-7.96, -3.26, 11.76], [-8.47, -8.42, 11.82], [-6.82, -0.35, 12.05], [-8.59, -1.45, 12.74], [-11.45, -6.53, 12.74], [-10.33, -2.55, 13.41], [-8.67, -4.67, 13.69], [-9.24, -9.77, 13.73], [-6.84, -7.98, 13.9], [-9.71, -6.81, 13.99], [-6.38, -5.02, 14.16], [-5.81, -10.12, 14.2], [-7.46, -2.1, 14.48], [-11.45, -3.19, 15.15], [-8.59, -8.27, 15.15], [-9.71, -4.28, 15.82], [-11.36, -6.41, 16.1], [-10.79, -1.37, 16.13], [-7.46, -9.72, 16.31], [-10.33, -8.55, 16.4], [-7.93, -6.76, 16.57], [-8.5, -1.71, 16.61], [-6.84, -3.84, 16.89], [-8.59, -4.93, 17.56], [-11.45, -10.0, 17.56], [-10.33, -6.02, 18.22], [-8.67, -8.15, 18.5], [-9.24, -3.11, 18.54], [-6.84, -1.31, 18.72], [-9.71, -0.15, 18.8], [-6.38, -8.5, 18.98], [-5.81, -3.45, 19.02], [-7.46, -5.58, 19.3], [-11.45, -6.67, 19.97], [-8.59, -1.6, 19.97], [-9.67, -7.75, 20.67], [-11.31, -9.84, 20.91], [-10.79, -4.86, 20.94], [-7.52, -3.08, 21.1], [-10.36, -1.87, 21.19], [-7.89, -0.12, 21.44], [-8.51, -5.25, 21.43], [-6.82, -7.33, 21.69], [-8.49, -8.46, 22.47], [-11.5, -3.36, 22.29], [-10.26, -9.5, 23.09], [-8.85, -1.51, 23.33], [-9.13, -6.65, 23.4], [-6.95, -4.8, 23.66], [-9.73, -3.67, 23.49], [-6.62, -1.93, 23.87], [-5.74, -6.86, 23.83], [-7.19, -8.81, 24.24], [-5.8, -0.11, 24.65], [-8.75, -5.05, 24.82], [-10.12, -1.33, 25.31], [-11.55, -3.34, 25.53], [-10.64, -5.47, 25.56], [-7.8, -4.07, 26.48], [-5.06, -4.38, 6.66], [-2.06, -2.56, 7.15], [-2.91, -4.68, 7.08], [-13.08, -6.84, 7.26], [-14.43, -8.02, 8.14], [-5.89, -3.07, 7.93], [-15.81, -9.43, 8.46], [-2.88, -1.24, 8.92], [-3.74, -6.21, 8.96], [-12.66, -4.46, 9.22], [-4.06, -3.28, 9.23], [-11.98, -1.49, 9.34], [-11.73, -6.59, 9.27], [-13.14, -8.79, 9.65], [-5.63, -9.82, 10.27], [-2.96, -4.78, 10.4], [-3.95, -0.76, 11.04], [-5.65, -2.89, 11.29], [-5.04, -7.99, 11.24], [-13.22, -6.26, 11.49], [-4.62, -5.03, 11.68], [-2.23, -3.26, 11.76], [-14.2, -8.42, 11.82], [-1.1, -0.35, 12.05], [-2.86, -1.45, 12.74], [-5.72, -6.53, 12.74], [-4.6, -2.55, 13.41], [-2.95, -4.67, 13.69], [-14.96, -9.77, 13.73], [-12.57, -7.98, 13.9], [-3.98, -6.81, 13.99], [-12.1, -5.02, 14.16], [-11.54, -10.12, 14.2], [-1.74, -2.1, 14.48], [-5.72, -3.19, 15.15], [-14.31, -8.27, 15.15], [-3.98, -4.28, 15.82], [-5.63, -6.41, 16.1], [-5.07, -1.37, 16.13], [-13.19, -9.72, 16.31], [-16.05, -8.55, 16.4], [-13.65, -6.76, 16.57], [-2.77, -1.71, 16.61], [-12.57, -3.84, 16.89], [-2.86, -4.93, 17.56], [-5.72, -10.0, 17.56], [-4.6, -6.02, 18.22], [-14.4, -8.15, 18.5], [-3.52, -3.11, 18.54], [-1.12, -1.31, 18.72], [-3.98, -0.15, 18.8], [-12.1, -8.5, 18.98], [-11.54, -3.45, 19.02], [-13.19, -5.58, 19.3], [-5.72, -6.67, 19.97], [-2.86, -1.6, 19.97], [-15.4, -7.74, 20.65], [-5.64, -9.86, 20.91], [-5.16, -4.86, 20.98], [-1.76, -3.09, 21.05], [-4.65, -1.88, 21.21], [-2.2, -0.11, 21.44], [-14.27, -5.22, 21.39], [-12.51, -7.36, 21.68], [-14.2, -8.44, 22.42], [-5.85, -3.32, 22.35], [-15.98, -9.46, 23.07], [-3.06, -1.62, 23.42], [-14.85, -6.64, 23.34], [-12.62, -4.85, 23.43], [-4.1, -3.72, 23.44], [-12.21, -1.8, 23.62], [-11.45, -6.9, 23.81], [-12.92, -8.86, 24.21], [-0.07, -0.05, 24.63], [-2.97, -5.09, 24.71], [-4.35, -1.32, 25.35], [-5.56, -3.4, 25.67], [-4.83, -5.55, 25.57], [-2.34, -3.43, 25.67], [-15.55, -8.68, 38.33], [-6.01, -5.46, 38.29], [-4.11, -1.98, 37.85], [-6.01, -9.45, 36.48], [-4.1, -6.49, 36.45], [-6.02, -3.55, 36.41], [-6.02, -0.88, 35.06], [-6.01, -7.51, 34.63], [-4.11, -4.33, 34.57], [-4.03, -1.79, 31.81], [-15.63, -8.8, 31.68], [-5.95, -5.36, 31.16], [-5.67, -2.66, 29.83], [-13.65, -9.5, 29.92], [-15.38, -6.93, 29.78], [-3.93, -4.25, 28.47], [-5.98, -0.64, 28.09], [-5.94, -7.73, 27.93], [-11.74, -8.68, 38.33], [-13.65, -5.46, 38.29], [-11.74, -1.98, 37.85], [-13.64, -9.45, 36.48], [-11.74, -6.49, 36.45], [-2.21, -3.55, 36.41], [-2.2, -0.88, 35.06], [-13.64, -7.51, 34.63], [-11.74, -4.33, 34.57], [-11.76, -1.79, 31.84], [-11.6, -8.85, 31.63], [-13.62, -5.3, 31.29], [-2.17, -2.51, 29.88], [-9.38, -9.99, 29.75], [-11.85, -6.92, 29.8], [-11.76, -4.27, 28.58], [-2.08, -0.85, 27.7], [-13.6, -7.55, 27.79], [-7.92, -8.68, 38.33], [-9.83, -5.46, 38.29], [-7.93, -1.98, 37.85], [-9.83, -9.45, 36.48], [-7.92, -6.49, 36.45], [-9.84, -3.55, 36.41], [-9.83, -0.88, 35.06], [-9.83, -7.51, 34.63], [-7.93, -4.33, 34.57], [-7.85, -1.86, 31.49], [-7.91, -8.75, 31.79], [-9.78, -5.39, 31.19], [-10.04, -2.61, 29.91], [-6.36, -9.93, 29.82], [-7.87, -6.98, 29.76], [-7.9, -4.22, 28.55], [-9.81, -0.65, 28.14], [-9.81, -7.73, 27.95]], "largest_force_eV_per_A": 0.081}, "notes_on_the_results": {"warnings": ["LaInO₃'s bare levels, and so the dipole, are those of its partly filled plane, and may be far from a real surface's. So may the line-up, where the crystals hardly bond."]}, "run_times": ["structure search with the learned potential PET-MAD and D3 (214 atoms): 357 s on 16 vCPUs (Intel Xeon).", "r²SCAN+rVV10 potentials and edges of a bulk crystal in our DFT code (20 atoms): 13 s on 16 vCPUs (AMD EPYC).", "HSE06 band edges of a bulk crystal in our DFT code (20 atoms): 16 s on 60 vCPUs (AMD EPYC).", "r²SCAN+rVV10 relaxation of a slab in our DFT code, 5 runs (54 to 214 atoms): 156 to 3,742 s each on 16 vCPUs (Intel Xeon).", "r²SCAN+rVV10 single point of a slab in our DFT code, 2 runs (214 atoms): 485 to 499 s each on 60 vCPUs (Intel Xeon).", "r²SCAN+rVV10 single point of a slab in our DFT code, 3 runs (54 to 160 atoms): 75 to 452 s each on 16 vCPUs (Intel Xeon)."]}